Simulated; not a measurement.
{"material": "I-43m Li₃NbO₄(100) on P4/nmm NaMgAs(001)", "family": "junctions of semiconductors and insulators", "design": {"substrate": "NaMgAs", "film": "Li3NbO4", "fit": 1}, "method": "One abrupt interface between two stoichiometric slabs in vacuum, at 0 K, with the film strained to the substrate. Indices are on the axes of each space group's standard setting. Each crystal was relaxed beforehand in r²SCAN+rVV10 in VASP. The learned potential PET-MAD ranked its faces and endings, and with D3 chose the arrangement, and but for magnetic metals and some other magnets set the film's thinning and inner displacements and each slab's far face, which DFT holds as they are. r²SCAN+rVV10 in our DFT code (PAW, 480 eV, dipole correction) relaxed up to 6 Å on each side of the interface, and the same atoms of each slab alone, for up to three pairs of endings. The values are those of the pair with the highest work of separation less the cost of its two cuts, which is the potential's less what the bare slabs gain in DFT. Band edges are those of the unstrained bulk crystals in HSE06, plus any spin–orbit shift from r²SCAN in VASP, lined up by the atoms' potentials in each slab's middle, and followed to the interface along any field there.", "check_against_measurements": {"summary": "The valence offsets were compared with published measurements on 103 pairs, whatever face was measured, and the conduction offsets on 40, many of them derived from measured gaps. They were 0.91 and 0.93 eV off (root mean square). Half of the valence offsets were within 0.38 eV, but 19 missed by over 1 eV, and the worst by 3.9 eV. Sorted afterwards, those with a face that is said to be made neutral by a partly filled plane, or with a warning of a field, did no better than predicting no change, and those with a gap of over 6 eV were about 1.2 eV off. The work and the dipole are unchecked. About a fifth of the library was added after this comparison: most of its magnets, ordered alloys and semimetals, every crystal of over 24 atoms, and those with Pr, Nd or a noble gas.", "properties": {"valence offset": {"bar": "missed, with a mean error in a change of 0.92 eV, against a bar of 0.35 and 1.76 for predicting no change", "least_change_taken_as_resolved": "0.95 eV"}, "conduction offset": {"bar": "missed, with a mean error in a change of 0.70 eV, against a bar of 0.35 and 1.42 for predicting no change", "least_change_taken_as_resolved": "0.95 eV"}}}, "warnings": ["Only those faces of Li₃NbO₄ that have small cells were tried, so it may have one of lower energy.", "Nothing tests how far the two crystals would react in time, or whether this interface could be grown. Other faces, endings or oxygen contents can give very different values."], "substrate": {"formula": "NaMgAs", "space_group": "P4/nmm", "lattice_lengths_A": [4.365, 4.365, 7.084], "face": "(001)", "cells_in_the_ending": 1, "outer_planes_before_relaxing": "Na, As at 1.0 Å, Mg₂ at 2.6 Å", "on_the_relaxed_bare_face": "each element's outermost atom lies at a depth of 0.0 Å for Na, 0.9 Å for As and 2.5 Å for Mg", "hse06_gap_eV": 1.76, "r2scan_rvv10_gap_without_spin_orbit_coupling_eV": 1.73, "spin_orbit_coupling_included": true, "bare_ionisation_energy_eV": 3.2, "bare_electron_affinity_eV": 1.44}, "film": {"formula": "Li3NbO4", "space_group": "I-43m", "lattice_lengths_A": [8.359, 8.359, 8.359], "face": "(100)", "cells_in_the_ending": 1, "outer_planes_before_relaxing": "Li₆Nb₂O₈, Li₆Nb₂O₈ at 2.3 Å", "on_the_relaxed_bare_face": "each element's outermost atom lies at a depth of 0.0 Å for O, 0.1 Å for Li and 0.3 Å for Nb", "note": "The lattice lengths are the unstrained crystal's, and the bare levels the strained film's.", "hse06_gap_eV": 5.48, "r2scan_rvv10_gap_without_spin_orbit_coupling_eV": 4.44, "spin_orbit_coupling_included": true, "bare_ionisation_energy_eV": 7.36, "bare_electron_affinity_eV": 1.88}, "fit": "1 cell of Li₃NbO₄(100) on 4 of NaMgAs(001), with [001] along [100], in 76.2 Å² and 232 atoms; the film is strained by +4.4% and +4.4% in the plane and −3.5% along its normal", "values": {"valence_offset_eV": -4.3, "conduction_offset_eV": -0.57, "work_of_separation_J_per_m2": 0.41, "shortest_distance_across_A": 2.33, "interface_dipole_eV": -0.14, "alignment": "staggered (type II), with the lower conduction edge in Li₃NbO₄ and the higher valence edge in NaMgAs"}, "standard_errors": {}, "definitions": {"valence_offset_eV": "The film's valence edge less the substrate's.", "conduction_offset_eV": "The film's conduction edge less the substrate's.", "work_of_separation_J_per_m2": "The energy to part the interface into two relaxed slabs, with the film still strained.", "shortest_distance_across_A": "The shortest distance between an atom of the substrate and one of the film.", "interface_dipole_eV": "How far joining raises the film's levels against the substrate's, from where a common vacuum level puts them."}, "search": ["the learned potential PET-MAD, with D3's dispersion, relaxed 32 placings, and has a work of separation of 0.61 J/m² for this one", "NaMgAs ends, before relaxing and in one cell of its face, in Na, As at 1.0 Å, Mg₂ at 2.6 Å", "Li₃NbO₄ ends, before relaxing and in one cell of its face, in Li₆Nb₂O₈, Li₆Nb₂O₈ at 2.3 Å"], "other_endings": [], "bonding": "shortest distance across 2.33 Å (O–Na, the film's atom first); contacts within 1.17 times their covalent radii and 0.7 Å of both atoms' shortest: O–Na 5.2 per nm² at 2.33–2.41 Å, Li–Na 1.3 per nm² at 3.06 Å", "structure": {"cell_A": [[8.731, 0.0, 0.0], [0.0, 8.731, 0.0], [0.0, 0.0, 53.76]], "symbols": "Na As Mg Mg As Na Na As Mg Mg As Na Na As Mg Mg As Na Na As Mg Mg As Na Na As Mg Mg As Na Na As Mg Mg As Na Na As Mg Mg As Na Na As Mg Mg As Na Na As Mg Mg As Na Na As Mg Mg As Na Na As Mg Mg As Na Na As Mg Mg As Na Li Li O O Li Li Li Li O O O O O O Nb Nb Nb Nb O O O O O O Li Li Li Li O O Li Li Li Li O O Li Li Li Li O O O O O O Nb Nb Nb Nb O O O O O O Li Li Li Li O O Li Li Li Li O O Li Li Li Li O O O O O O Nb Nb Nb Nb O O O O O O Li Li Li Li O O Li Li Li Li O O Li Li Li Li O O O O O O Nb Nb Nb Nb O O O O O O Li Li Li Li O O Li Li Li Li O O Li Li Li Li O O O O O O Nb Nb Nb Nb O O O O O O Li Li Li Li O O Li Li", "substrate_atoms": 72, "positions_from_the_learned_potential_A": [[8.72, 2.19, 7.0], [2.17, 0.0, 7.92], [8.72, 8.73, 9.48], [2.17, 2.18, 9.48], [8.72, 2.18, 11.01], [2.18, 0.0, 12.02], [0.0, 2.18, 13.93], [2.18, 0.0, 14.98], [0.0, 0.0, 16.52], [2.18, 2.18, 16.52], [0.0, 2.18, 18.06], [2.18, 0.0, 19.11], [0.0, 2.18, 21.02], [2.19, 8.73, 22.01], [0.01, 0.0, 23.55], [2.19, 2.2, 23.52], [0.01, 2.19, 25.07], [2.29, 0.1, 26.0], [8.72, 6.55, 7.0], [2.17, 4.37, 7.92], [8.72, 4.36, 9.48], [2.17, 6.55, 9.48], [8.72, 6.55, 11.01], [2.18, 4.37, 12.02], [0.0, 6.55, 13.93], [2.18, 4.37, 14.98], [0.0, 4.37, 16.52], [2.18, 6.55, 16.52], [0.0, 6.55, 18.06], [2.18, 4.37, 19.11], [0.0, 6.55, 21.02], [2.19, 4.38, 22.0], [0.01, 4.37, 23.55], [2.19, 6.55, 23.56], [0.01, 6.56, 25.09], [2.27, 4.36, 26.11], [4.36, 2.19, 7.0], [6.54, 0.0, 7.92], [4.35, 8.73, 9.48], [6.54, 2.18, 9.48], [4.36, 2.18, 11.01], [6.55, 0.0, 12.02], [4.37, 2.18, 13.93], [6.55, 0.0, 14.98], [4.37, 0.0, 16.52], [6.55, 2.18, 16.52], [4.37, 2.18, 18.06], [6.55, 0.0, 19.11], [4.37, 2.18, 21.02], [6.56, 0.0, 22.01], [4.38, 0.0, 23.53], [6.56, 2.2, 23.54], [4.37, 2.19, 25.06], [6.58, 0.03, 26.05], [4.36, 6.55, 7.0], [6.54, 4.37, 7.92], [4.35, 4.36, 9.48], [6.54, 6.55, 9.48], [4.36, 6.55, 11.01], [6.55, 4.37, 12.02], [4.37, 6.55, 13.93], [6.55, 4.37, 14.98], [4.37, 4.37, 16.52], [6.55, 6.55, 16.52], [4.37, 6.55, 18.06], [6.55, 4.37, 19.11], [4.37, 6.55, 21.02], [6.56, 4.38, 22.0], [4.38, 4.38, 23.54], [6.56, 6.55, 23.55], [4.37, 6.56, 25.09], [6.61, 4.39, 26.18], [2.35, 0.25, 46.67], [0.28, 6.64, 46.68], [4.71, 4.3, 46.75], [6.62, 2.6, 46.76], [6.73, 8.56, 46.69], [4.59, 7.07, 46.69], [8.61, 2.57, 46.71], [2.73, 4.36, 46.71], [6.54, 6.56, 46.73], [4.77, 0.34, 46.73], [2.76, 2.36, 46.75], [8.56, 4.55, 46.75], [0.16, 0.05, 46.64], [2.44, 6.82, 46.63], [4.63, 2.21, 46.47], [6.7, 4.7, 46.47], [2.54, 6.59, 44.8], [0.06, 0.31, 44.81], [6.67, 4.62, 44.64], [4.66, 2.29, 44.64], [2.4, 4.7, 44.71], [0.2, 2.2, 44.72], [6.92, 0.11, 44.64], [4.41, 6.8, 44.63], [2.29, 2.47, 44.74], [0.3, 4.46, 44.73], [4.83, 0.12, 44.6], [6.49, 6.78, 44.6], [2.22, 0.08, 44.63], [0.38, 6.82, 44.63], [4.56, 4.5, 44.51], [6.77, 2.39, 44.52], [6.69, 4.51, 42.7], [4.63, 2.38, 42.7], [0.33, 0.02, 42.72], [2.26, 6.89, 42.71], [2.34, 4.33, 42.69], [0.25, 2.56, 42.7], [4.7, 6.8, 42.65], [6.66, 0.1, 42.66], [2.33, 2.2, 42.68], [0.26, 4.7, 42.68], [6.92, 6.76, 42.64], [4.41, 0.15, 42.64], [4.58, 4.51, 42.59], [6.74, 2.39, 42.6], [0.06, 6.58, 42.55], [2.53, 0.32, 42.55], [6.9, 2.22, 40.74], [4.43, 4.69, 40.74], [2.36, 0.17, 40.7], [0.24, 6.74, 40.7], [6.73, 0.34, 40.63], [4.6, 6.57, 40.63], [2.55, 4.5, 40.63], [0.04, 2.4, 40.63], [6.7, 6.9, 40.62], [4.62, 0.0, 40.62], [0.39, 4.5, 40.62], [2.21, 2.39, 40.62], [6.6, 4.42, 40.58], [4.72, 2.49, 40.58], [0.25, 0.12, 40.54], [2.34, 6.79, 40.54], [2.33, 0.13, 38.72], [0.26, 6.77, 38.72], [4.7, 4.39, 38.68], [6.63, 2.51, 38.67], [6.72, 8.73, 38.64], [4.61, 6.91, 38.64], [0.38, 2.42, 38.64], [2.22, 4.49, 38.64], [6.71, 6.57, 38.63], [4.61, 0.34, 38.63], [2.55, 2.39, 38.63], [0.04, 4.51, 38.63], [0.22, 0.15, 38.56], [2.38, 6.76, 38.56], [4.43, 2.22, 38.52], [6.89, 4.69, 38.52], [2.53, 6.59, 36.71], [0.06, 0.32, 36.71], [6.72, 4.53, 36.67], [4.6, 2.37, 36.67], [2.36, 4.71, 36.6], [0.24, 2.2, 36.6], [6.91, 0.13, 36.6], [4.41, 6.77, 36.6], [2.34, 2.53, 36.59], [0.26, 4.37, 36.59], [4.76, 0.14, 36.59], [6.57, 6.76, 36.59], [2.23, 0.05, 36.55], [0.36, 6.85, 36.55], [4.61, 4.49, 36.51], [6.71, 2.42, 36.51], [6.7, 4.5, 34.69], [4.63, 2.4, 34.69], [0.33, 0.03, 34.64], [2.26, 6.88, 34.64], [2.35, 4.36, 34.61], [0.24, 2.55, 34.6], [4.74, 6.78, 34.61], [6.59, 0.12, 34.61], [2.35, 2.2, 34.6], [0.25, 4.7, 34.6], [6.92, 6.75, 34.6], [4.41, 0.15, 34.59], [4.58, 4.51, 34.53], [6.74, 2.39, 34.53], [0.06, 6.58, 34.49], [2.53, 0.32, 34.49], [6.9, 2.24, 32.69], [4.43, 4.67, 32.68], [2.33, 0.17, 32.63], [0.24, 6.71, 32.62], [6.72, 0.36, 32.58], [4.61, 6.55, 32.57], [2.55, 4.49, 32.53], [0.05, 2.43, 32.54], [6.69, 6.76, 32.59], [4.67, 0.01, 32.6], [0.4, 4.51, 32.55], [2.15, 2.4, 32.56], [6.6, 4.43, 32.47], [4.74, 2.51, 32.51], [0.23, 0.1, 32.56], [2.33, 6.77, 32.56], [2.37, 0.18, 30.78], [0.25, 6.71, 30.7], [4.67, 4.37, 30.57], [6.66, 2.52, 30.58], [6.7, 8.64, 30.69], [4.6, 6.96, 30.63], [0.3, 2.44, 30.51], [2.24, 4.42, 30.52], [6.68, 6.55, 30.56], [4.63, 0.33, 30.6], [2.54, 2.33, 30.51], [0.04, 4.54, 30.48], [0.11, 0.08, 30.57], [2.44, 6.79, 30.56], [4.43, 2.21, 30.45], [6.88, 4.68, 30.4], [2.54, 6.76, 28.74], [0.06, 0.11, 28.74], [6.66, 4.59, 28.52], [4.68, 2.3, 28.62], [2.39, 4.89, 28.36], [0.25, 1.97, 28.57], [6.92, 0.01, 28.36], [4.4, 6.96, 28.58], [2.21, 2.01, 28.56], [0.32, 4.91, 28.52], [4.85, 0.17, 28.6], [6.38, 6.76, 28.57], [2.13, 0.0, 28.28], [0.44, 6.85, 28.59], [4.49, 4.44, 28.58], [6.83, 2.3, 28.6]], "relaxed_positions_A": [[8.72, 2.19, 7.0], [2.17, 0.0, 7.92], [8.72, 8.73, 9.48], [2.17, 2.18, 9.48], [8.72, 2.18, 11.01], [2.18, 0.0, 12.02], [0.0, 2.18, 13.93], [2.18, 0.0, 14.98], [0.0, 0.0, 16.52], [2.18, 2.18, 16.52], [0.0, 2.18, 18.06], [2.18, 0.0, 19.11], [0.0, 2.18, 21.02], [2.18, 8.74, 22.05], [0.01, 0.01, 23.6], [2.19, 2.21, 23.57], [0.01, 2.2, 25.16], [2.29, 0.12, 26.01], [8.72, 6.55, 7.0], [2.17, 4.37, 7.92], [8.72, 4.36, 9.48], [2.17, 6.55, 9.48], [8.72, 6.55, 11.01], [2.18, 4.37, 12.02], [0.0, 6.55, 13.93], [2.18, 4.37, 14.98], [0.0, 4.37, 16.52], [2.18, 6.55, 16.52], [0.0, 6.55, 18.06], [2.18, 4.37, 19.11], [0.0, 6.55, 21.02], [2.19, 4.39, 22.05], [0.01, 4.38, 23.6], [2.18, 6.56, 23.61], [0.01, 6.57, 25.19], [2.25, 4.36, 26.12], [4.36, 2.19, 7.0], [6.54, 0.0, 7.92], [4.35, 8.73, 9.48], [6.54, 2.18, 9.48], [4.36, 2.18, 11.01], [6.55, 0.0, 12.02], [4.37, 2.18, 13.93], [6.55, 0.0, 14.98], [4.37, 0.0, 16.52], [6.55, 2.18, 16.52], [4.37, 2.18, 18.06], [6.55, 0.0, 19.11], [4.37, 2.18, 21.02], [6.56, 0.01, 22.05], [4.38, 0.01, 23.58], [6.56, 2.21, 23.59], [4.37, 2.2, 25.15], [6.56, 0.04, 26.07], [4.36, 6.55, 7.0], [6.54, 4.37, 7.92], [4.35, 4.36, 9.48], [6.54, 6.55, 9.48], [4.36, 6.55, 11.01], [6.55, 4.37, 12.02], [4.37, 6.55, 13.93], [6.55, 4.37, 14.98], [4.37, 4.37, 16.52], [6.55, 6.55, 16.52], [4.37, 6.55, 18.06], [6.55, 4.37, 19.11], [4.37, 6.55, 21.02], [6.55, 4.39, 22.05], [4.38, 4.38, 23.59], [6.56, 6.56, 23.61], [4.36, 6.57, 25.18], [6.61, 4.4, 26.18], [2.34, 0.24, 46.73], [0.27, 6.63, 46.74], [4.71, 4.29, 46.82], [6.61, 2.59, 46.82], [6.73, 8.54, 46.75], [4.59, 7.05, 46.75], [8.6, 2.55, 46.77], [2.73, 4.35, 46.77], [6.54, 6.54, 46.79], [4.77, 0.33, 46.79], [2.76, 2.35, 46.81], [8.56, 4.54, 46.81], [0.16, 0.04, 46.7], [2.44, 6.81, 46.69], [4.63, 2.19, 46.53], [6.69, 4.68, 46.53], [2.54, 6.57, 44.86], [0.06, 0.29, 44.87], [6.67, 4.61, 44.7], [4.66, 2.27, 44.7], [2.4, 4.68, 44.77], [0.19, 2.18, 44.78], [6.91, 0.09, 44.7], [4.41, 6.78, 44.69], [2.29, 2.46, 44.8], [0.3, 4.44, 44.79], [4.83, 0.11, 44.66], [6.49, 6.76, 44.66], [2.22, 0.06, 44.69], [0.37, 6.8, 44.69], [4.56, 4.48, 44.57], [6.77, 2.37, 44.58], [6.69, 4.49, 42.76], [4.63, 2.36, 42.76], [0.33, -0.0, 42.78], [2.26, 6.88, 42.77], [2.34, 4.32, 42.75], [0.25, 2.55, 42.76], [4.69, 6.78, 42.71], [6.66, 0.09, 42.72], [2.33, 2.18, 42.74], [0.26, 4.69, 42.74], [6.92, 6.75, 42.7], [4.4, 0.13, 42.7], [4.58, 4.5, 42.65], [6.74, 2.38, 42.66], [0.06, 6.57, 42.61], [2.53, 0.3, 42.61], [6.89, 2.2, 40.8], [4.43, 4.67, 40.8], [2.36, 0.15, 40.76], [0.23, 6.72, 40.76], [6.72, 0.33, 40.69], [4.6, 6.55, 40.69], [2.55, 4.48, 40.69], [0.04, 2.39, 40.69], [6.7, 6.88, 40.68], [4.62, -0.01, 40.68], [0.39, 4.49, 40.68], [2.2, 2.38, 40.68], [6.6, 4.4, 40.65], [4.72, 2.47, 40.65], [0.25, 0.11, 40.6], [2.34, 6.77, 40.6], [2.33, 0.11, 38.78], [0.26, 6.75, 38.78], [4.7, 4.38, 38.74], [6.62, 2.5, 38.74], [6.72, 8.71, 38.7], [4.6, 6.9, 38.7], [0.37, 2.4, 38.7], [2.22, 4.47, 38.7], [6.71, 6.55, 38.69], [4.61, 0.32, 38.69], [2.55, 2.37, 38.69], [0.04, 4.5, 38.69], [0.22, 0.13, 38.62], [2.37, 6.74, 38.62], [4.43, 2.2, 38.58], [6.89, 4.67, 38.58], [2.53, 6.57, 36.77], [0.06, 0.31, 36.77], [6.72, 4.52, 36.73], [4.6, 2.36, 36.73], [2.36, 4.69, 36.66], [0.23, 2.18, 36.66], [6.91, 0.12, 36.66], [4.41, 6.75, 36.66], [2.34, 2.52, 36.65], [0.26, 4.35, 36.65], [4.76, 0.12, 36.65], [6.57, 6.74, 36.65], [2.23, 0.03, 36.61], [0.36, 6.84, 36.61], [4.61, 4.47, 36.57], [6.7, 2.4, 36.57], [6.69, 4.48, 34.75], [4.63, 2.39, 34.75], [0.33, 0.01, 34.7], [2.26, 6.86, 34.7], [2.35, 4.35, 34.67], [0.24, 2.53, 34.67], [4.74, 6.77, 34.67], [6.58, 0.11, 34.67], [2.35, 2.18, 34.66], [0.25, 4.69, 34.66], [6.91, 6.74, 34.66], [4.41, 0.13, 34.65], [4.58, 4.5, 34.59], [6.74, 2.38, 34.59], [0.06, 6.57, 34.55], [2.53, 0.3, 34.55], [6.9, 2.22, 32.73], [4.43, 4.66, 32.73], [2.33, 0.15, 32.71], [0.24, 6.7, 32.7], [6.73, 0.35, 32.64], [4.61, 6.54, 32.64], [2.55, 4.47, 32.6], [0.04, 2.42, 32.61], [6.69, 6.73, 32.62], [4.67, -0.01, 32.65], [0.39, 4.5, 32.59], [2.14, 2.39, 32.6], [6.6, 4.42, 32.55], [4.74, 2.49, 32.58], [0.2, 0.09, 32.59], [2.36, 6.75, 32.58], [2.34, 0.16, 30.82], [0.26, 6.7, 30.73], [4.66, 4.36, 30.64], [6.65, 2.51, 30.65], [6.7, 8.62, 30.7], [4.6, 6.95, 30.67], [0.31, 2.41, 30.55], [2.24, 4.42, 30.53], [6.67, 6.53, 30.62], [4.64, 0.32, 30.67], [2.53, 2.31, 30.59], [0.03, 4.52, 30.55], [0.11, 0.06, 30.62], [2.44, 6.78, 30.61], [4.42, 2.19, 30.51], [6.88, 4.66, 30.45], [2.54, 6.75, 28.77], [0.06, 0.09, 28.78], [6.66, 4.56, 28.58], [4.68, 2.3, 28.69], [2.39, 4.88, 28.43], [0.26, 1.96, 28.65], [6.91, 0.0, 28.44], [4.41, 6.95, 28.68], [2.22, 2.02, 28.56], [0.31, 4.91, 28.52], [4.85, 0.17, 28.61], [6.38, 6.75, 28.57], [2.13, -0.02, 28.33], [0.44, 6.84, 28.69], [4.48, 4.41, 28.58], [6.85, 2.29, 28.61]], "largest_force_eV_per_A": 0.076}, "run_times": ["structure search with the learned potential PET-MAD and D3 (232 atoms): 542 s on 16 vCPUs (AMD EPYC).", "r²SCAN+rVV10 potentials and edges of a bulk crystal in our DFT code, 2 runs (6 to 32 atoms): 4 to 9 s each on 16 vCPUs (AMD EPYC).", "HSE06 band edges of a bulk crystal in our DFT code (6 atoms): 12 s on 16 vCPUs (AMD EPYC).", "HSE06 band edges of a bulk crystal in our DFT code (32 atoms): 17 s on 60 vCPUs (AMD EPYC).", "r²SCAN+rVV10 relaxation of a slab in our DFT code, 3 runs (72 to 232 atoms): 57 to 934 s each on 16 vCPUs (Intel Xeon).", "r²SCAN+rVV10 single point of a slab in our DFT code, 3 runs (72 to 232 atoms): 41 to 494 s each on 16 vCPUs (AMD EPYC, Intel Xeon)."]}